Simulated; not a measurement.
{"formula": "FeTa2S5", "space_group": "Cmcm", "property": "orbital make-up of the electronic states", "method": {"name": "r²SCAN+rVV10, with Löwdin's projections of the states", "program": "our DFT code", "known_error": "In our tests on 61 crystals, our DFT code and VASP agreed within 0.05 eV on a centre and 1 point on a share nine times in ten, but another choice of orbitals often changes a share by 10 to 60% of itself, and typically moves a centre by 0.1 eV, or by 0.3 for an early metal's d and 0.7 for a metal's p."}, "notes": ["Our DFT code projects the states on free atoms' orbitals, made orthogonal by Löwdin's method, and our own script averages over energy, so counts and shares are approximate.", "A shell's centre is the mean energy of the middle 80% of its filled states, over all its element's atoms, and its marks are the means around their 10% and 90% points. Its count includes its share of the bonds, so a formally empty shell has one too.", "Energies are from the Fermi level, and states are counted down to −12 eV, or −17 for Ta 5d and S 3p. A shell may have gaps between its marks, so its centre is a mean and needn't be a level. Weight in a distant band can pull a mark far out, and the centre too.", "Densities of states are of both spins, and are converged to about 5%, except beside narrow peaks and in dips. Those at the Fermi level are averaged over about 0.1 eV, so beside a steep edge they take in its tail.", "The rest of the states lies in shells that aren't named, such as most elements' outer s, or in no orbital, as between the atoms. Most metals' empty p shells aren't projected on, so their neighbours' counts and shares take in part of that weight.", "These states are calculated without spin–orbit coupling, which would split Ta 5d.", "The remaining notes are on the crystal's structure and ground state.", "r²SCAN+rVV10 can give a metal moments that are too large, or that the real one lacks, and can choose the wrong order."], "caution": "The crystal's structure or ground state is in some doubt; see the notes after the results.", "values": {"filled_shells": {"Fe 3d": {"electrons_per_atom": 6.7, "centre_eV": -2.4, "lower_mark_eV": -4.9, "upper_mark_eV": -0.5}, "Ta 5d": {"electrons_per_atom": 3.8, "centre_eV": null, "lower_mark_eV": null, "upper_mark_eV": -0.9}, "S 3p": {"electrons_per_atom": 4.5, "centre_eV": -3.76, "lower_mark_eV": -5.9, "upper_mark_eV": -1.5}}, "states_at_the_fermi_level_per_eV_per_atom": 0.098, "mean_states_per_eV_per_atom_in_ranges_from_the_fermi_level": {"−1.5 to 0 eV": 0.51, "−0.3 to 0 eV": 0.45, "0 to 0.3 eV": 0.12, "0 to 1.5 eV": 0.32}, "shares_at_the_fermi_level_percent": {"Fe 3d": 36, "Ta 5d": 34, "S 3p": 25, "the rest": 5}, "states_at_the_fermi_level_per_eV_per_atom_of_its_element": {"Fe 3d": 0.28, "Ta 5d": 0.13, "S 3p": 0.039}}, "structure": {"cell": {"a": 3.374, "b": 12.4, "c": 15.11}, "sites": [["Fe", "4c", 0, 0.1869, 0.25], ["Ta", "8f", 0, 0.281, 0.6055], ["S", "4c", 0, 0.8106, 0.25], ["S", "8f", 0, 0.0802, 0.1328], ["S", "8f", 0, 0.3506, 0.0517]], "relaxed_in": "r²SCAN+rVV10", "starting_structure": "a guess, made by putting other elements into another crystal's structure, and relaxing or resizing it with learned potentials"}, "ground_state": {"method": "r²SCAN+rVV10", "program": "our DFT code", "energy_above_hull_meV_per_atom": 60, "magnetic_order": "antiferromagnetic"}, "notes_on_the_results": {"notes": ["Part of Ta 5d lies far down, among the s bands, which pull its lower mark down to −10.3 eV, and can pull its centre too, which comes out at −4.04 eV, so neither is given as a value.", "Within 1.5 eV of the Fermi level the density of states, per eV and atom and averaged over about 0.1 eV, is highest (0.92) at −1.35 eV. Within 1.5 eV of the Fermi level it is lowest (0.075) at +0.05 eV.", "The remaining notes are on the crystal's structure and ground state.", "The ground state's bands, in r²SCAN+rVV10, touch or overlap only slightly, and that functional can close a real gap."]}, "run_times": {"this_property": ["Our DFT code, r²SCAN+rVV10 single point with density of states (32 atoms, 108 k-points, 550-point k-mesh for the density of states, spin-polarised): 3.8 min on 16 vCPUs (AMD EPYC)."]}}